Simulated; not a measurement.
{"capacitor": "A film of polar (Pca2₁) Hf₀.₅Zr₀.₅O₂ (111), 6 cation planes thick, at the polar bulk's lattice, between Ir(111) electrodes, polarised upwards, with one O vacancy just above cation plane 1 (by its place in the cubic fluorite), on a site that is threefold in the bulk", "model": "It's a periodic stack at 0 K, which starts as one domain with abrupt, coherent interfaces, though the search may move their outermost anions. One slab of the electrode joins the film's top to the next image's bottom, which shorts the capacitor. The cell's area is 45.3 Å², each plane has 4 of the film's cations, and the electrodes are strained onto it. The alloy is one ordered arrangement, with the same composition in every layer, so its gap can differ from a random alloy's. Unless a change is named, the film starts stoichiometric, with each face ending in a whole plane of O, one for each outermost cation. Its polar axis is at about 55° to its normal. Polarisation is counted from the cubic fluorite's, with every O kept between its two planes of cations.", "method": "Plane-wave PAW DFT in VASP 6.6.1 at 520 eV, with 4 irreducible k-points, Gaussian smearing of 0.15 eV and no spin. For each face the learned potential PET-MAD proposed structures, from a basin-hopping search of the registry and the outermost atoms' places, at one orientation of the electrode. Where it found several low ones, they were ranked by three DFT steps each, in a film of 4 cation planes whose middle was held as in the bulk. The whole stack's atoms and its third cell vector were then relaxed in r²SCAN+rVV10, with PET-MAD proposing the steps. Every other method is a single point on that structure. In that relaxed stack PET-MAD tried 2 anions to take. After three DFT steps its best starts had -1.62 eV (where the defect left its sort of site), -1.59 eV (where the defect left its sort of site) and 0.00 eV (from the unrelaxed site) over the one that was relaxed in r²SCAN+rVV10, as a neutral cell. The defect repeats every 45 Å² (2.2×10¹⁴ cm⁻²), with its nearest image 7.1 Å away. A defect can trade electrons with the electrodes, and a charged one is then a sheet of charge, which can cost more than a dilute one would. The O goes to O₂ at 0 K, with no zero-point energy or correction of the molecule's binding. Where atoms took each other's sites, the defect is given where it ended. The emptied site is carried with the cation planes beside it. The bands' shifts are those of the electrostatic potential at the cations. A barrier is the distance from the Fermi level to the film's band edge, extrapolated to its outermost cations along the straight line of the electrostatic potential at its middle's atoms, whose slope is the field. In a polar (001) fluorite that line is fitted with a tail from each face, which falls to 31% a plane, so its field is the one that the middle would have without the faces' distortions. r²SCAN+rVV10's edges are those of a crystal that repeats the film's middle, on a Γ-centred mesh and without spin–orbit coupling. A layer's offset is null where it lacks a fifth or more of the bulk's anions.", "known_errors": "These energies have no measured values to be checked against. Faces of nearly the same energy can have very different barriers, and the search can miss a lower one. Between HfO₂, Hf₀.₅Zr₀.₅O₂ and ZrO₂ on one electrode, beyond the usual shift between those films, 30% of the barriers differed by over 0.25 eV (14% of their mean), and the worst by 2.5 eV, which can reverse the change on switching. So such a difference may come from the face that was found, and not from the film or electrode.", "numerical_checks": "The relaxation took 7 DFT points, and left a largest force of 0.013 eV/Å. A single point with spin ended with no moment over 0.05 µB.", "doubts": ["Some of these results are doubtful; see the notes after them."], "the_film's_bulk": {"lattice": "stress-free", "atoms_in_its_cell": 12, "that_cell's_r²SCAN+rVV10_edges_A": [5.245, 5.035, 5.057], "angles_deg": [90.0, 90.0, 90.0], "gaps_eV": {"r²SCAN+rVV10": 4.59, "PBEsol": 4.03, "LDA": 3.97, "RPBE": 4.14, "TASK": 5.33, "HSE06": 5.75}, "the_polar_phase's_r²SCAN+rVV10_polarisation_across_the_film_uC_per_cm2": 31.9, "its_PBEsol_optical_permittivity": 5.31}, "the_electrodes": {"crystal": "fcc Ir", "face": "Ir(111)", "r²SCAN+rVV10_bulk_a_b_c_A": [3.847, 3.847, 3.847], "principal_strains_to_fit_the_film_percent": [1.8, -0.8], "atomic_planes": 5, "atoms_in_its_first_plane": {"Ir": 7}}, "energy_to_make_it_eV": {"r²SCAN+rVV10": 4.56, "PBEsol": 4.11, "LDA": 4.51, "RPBE": 3.77, "the_methods_agree_in_sign": "yes", "PBEsol_on_a_finer_k-mesh": 4.11}, "without_the_defect": {"outcome": "It stays polar, with 106% of the bulk's polarisation across its middle.", "r²SCAN+rVV10_barriers_at_the_bottom_and_top_eV": {"for_electrons": [2.14, 2.28], "for_holes": [2.43, 2.29]}, "r²SCAN+rVV10_upward_field_MV_per_cm": 1.0}, "r²SCAN+rVV10_surroundings": {"the_emptied_site": {"height_above_the_bottom_cation_plane_A": -0.5, "its_nearest_atoms_before_A": "Zr 2.15; Hf 2.16; Zr 2.26; Ir 2.36; O 2.50; O 2.60; O 2.72; O 2.89", "and_after_A": "O 1.77; Zr 2.17; Zr 2.20; Hf 2.33; O 2.34; Ir 2.41; O 2.75; O 2.79"}, "electrons_that_the_electrode's_own_atoms_gain_at_the_bottom_and_top_by_Bader": [0.91, 0.0], "cation_planes_from_the_bottom": {"height_A": [0.0, 2.98, 5.92, 8.87, 11.82, 14.74], "cations'_offset_above_their_layer's_anions_A": [-0.07, 0.19, 0.18, 0.18, 0.18, 0.24], "that_offset_in_the_bulk_A": [0.17, 0.17, 0.17, 0.17, 0.17, 0.17], "states_at_the_Fermi_level_per_eV_and_cation": [0.067, 0.0033, 0.00018, 0.00019, 0.0035, 0.064], "cations'_mean_Bader_charge_e": [2.53, 2.67, 2.67, 2.67, 2.67, 2.55], "that_offset_without_the_defect_A": [0.13, 0.18, 0.18, 0.18, 0.17, 0.24], "the_defect's_shift_of_the_bands_against_the_Fermi_level_eV": [-0.16, -0.05, -0.06, -0.03, -0.02, 0.0]}}, "r²SCAN+rVV10_structure": {"formula": "O47Hf12Zr12Ir35", "cell_A": [[-3.486, 6.227, 0.0], [-7.27, 0.0, 0.0], [-3.508, -1.68, 29.119]], "only_these_atoms_are_printed": "those within 4.5 Å of the defect", "the_emptied_site_x_y_z_A": [-5.68, 5.35, -0.5], "atoms_x_y_z_A": "Ir -5.60 2.85 -2.86; Ir -6.19 0.17 -2.84; Ir -5.07 5.52 -2.82; Ir -3.63 1.05 -2.80; Ir -8.27 1.92 -2.80; Ir -7.62 4.61 -2.73; Ir -3.06 3.75 -2.70; O -1.11 1.68 -0.77; O -7.18 4.42 -0.65; O -3.64 4.20 -0.54; O -5.76 1.27 -0.17; Hf -0.07 0.02 -0.17; Zr -4.06 0.18 -0.12; Zr -5.52 3.22 0.03; Hf -9.10 3.27 0.27; O -3.45 1.98 0.61; O -9.12 5.31 0.83; O -7.24 2.91 1.19; O -0.88 0.24 1.64; O -4.85 3.67 1.99; O -7.02 6.16 2.11; Hf -5.38 5.28 3.12"}, "notes_on_the_results": {"doubts": ["The polar offset reversed at cation plane 1, so the energy includes that change in the film itself.", "At one face or both, the electrode's atoms moved by a median of up to 0.5 Å against the film, so the energy includes its sliding or rearranging."]}, "run_times": ["r²SCAN+rVV10 relaxation of the film's bulk crystal in VASP (12 atoms): 830 s on 32 vCPUs (AMD EPYC).", "r²SCAN+rVV10, PBEsol, LDA, RPBE, TASK band edges of the film's bulk crystal in VASP (12 atoms): 117 s on 32 vCPUs (AMD EPYC).", "HSE06 band edges of the film's bulk crystal in VASP (12 atoms): 3,415 s on 32 vCPUs (AMD EPYC).", "r²SCAN+rVV10 Berry phases and PBEsol optical permittivity of the film's bulk crystal in VASP (12 atoms): 938 s on 32 vCPUs (AMD EPYC).", "r²SCAN+rVV10 relaxation of an electrode's bulk crystal in VASP (4 atoms): 359 s on 16 vCPUs (AMD EPYC).", "r²SCAN+rVV10 relaxation and single points of a molecule in VASP (2 atoms): 313 s on 16 vCPUs (AMD EPYC).", "search for an interface's structure with the learned potential PET-MAD, 2 runs (71 atoms): 267 to 488 s each on 32 vCPUs (AMD EPYC, Intel Xeon).", "first relaxation of a capacitor with the learned potential PET-MAD, 5 runs (83 to 107 atoms): 11 to 18 s each on 8 vCPUs (AMD EPYC, Intel Xeon).", "r²SCAN+rVV10 relaxation of a capacitor in VASP, with steps from PET-MAD, 9 runs (83 to 107 atoms): 1,292 to 2,954 s each on 32 vCPUs (AMD EPYC, Intel Xeon).", "search for a defect's site with the learned potential PET-MAD (107 atoms): 178 s on 32 vCPUs (AMD EPYC).", "r²SCAN+rVV10 single point of a capacitor in VASP, with Bader charges by critic2, 2 runs (106 to 107 atoms): 831 to 960 s each on 32 vCPUs (AMD EPYC).", "PBEsol, LDA, RPBE single points of a capacitor in VASP, 2 runs (106 to 107 atoms): 667 to 926 s each on 32 vCPUs (AMD EPYC).", "PBEsol single point of a capacitor in VASP, 2 runs (106 to 107 atoms): 733 to 824 s each on 32 vCPUs (AMD EPYC).", "r²SCAN+rVV10 single point of a capacitor with spin in VASP, 2 runs (106 to 107 atoms): 1,402 to 2,127 s each on 32 vCPUs (AMD EPYC, Intel Xeon).", "TASK single point of a capacitor in VASP (107 atoms): 919 s on 32 vCPUs (AMD EPYC).", "r²SCAN+rVV10 band edges and Berry phase of a crystal that repeats the film's middle in VASP (12 atoms): 64 s on 32 vCPUs (Intel Xeon)."]}